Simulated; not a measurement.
{"reaction": "Al(CH3)2Cl + Br → Al(CH2)(CH3)Cl + HBr", "what": "Abstraction in the gas: Br takes H from C.", "about": "One reaction of two uncharged molecules in the gas. The first is a precursor for atomic layer or chemical vapour deposition, a fragment of one or the product of its earlier exchanges, and the other a co-reactant, etchant, by-product or radical that it may meet. Such reactions run where doses overlap, and are only analogues of those on a surface. The reaction was listed by rule, so the same pair may react faster in another way, and its molecules may never have been made. Each is taken as a monomer, though some, such as BH3 and many of Al's, dimerise. Formulas show which atoms are joined, and no multiple bonds.", "method": {"program": "PySCF 2.15.1, in Gaussian basis sets with density fitting. Elements beyond Kr have scalar-relativistic core potentials, and lighter ones no relativity.", "search": "The learned potential OrbMol-v2 searched each molecule's shapes, conformers and spins. It sought the path from random guesses with the bonds half made, and by drawing the free molecules together, and followed each saddle down on both sides. Isomers of one complex are taken to interconvert freely.", "structures": "The lowest few forms of each molecule and the lowest path's saddles were relaxed in ωB97X-D3(BJ), in def2-TZVP with def2-SVP on C and H. So were that path's intermediates, and the reactants' complex and the deepest one where the potential binds them by over 34 kJ/mol, in one whole spin. That functional also gave the harmonic vibrations (by finite differences), the dipoles, the Mayer bond orders and the Hirshfeld charges, whose free atoms are spherical, spin-restricted Hartree–Fock ones.", "energies": "Single points on those structures in def2-TZVPD, with no counterpoise correction. ωB97M-V is the main method, and each molecule has the spin that is lowest in it. Open shells are unrestricted, and so is a singlet saddle, pair's complex or molecule with a partly filled d shell, where ωB97X-D3(BJ) finds that lower. Those states were tested for stability only in that functional, from which the others start. The d⁰ molecules of Cr, Ru and Os were tested too, unless a doubt says otherwise, but are taken as open shells only where all four functionals prefer that by 8 kJ/mol or more, since exact exchange favours it. Other singlet molecules are restricted and untested. r²SCAN has no exact exchange, and usually puts barriers too low. Spin–orbit coupling is left out, but for the levels of free O, OH and halogen atoms, which are from separate first-order PBE0 runs in our DFT code.", "CCSD(T)": "On restricted Hartree–Fock orbitals with a frozen core, in def2-TZVPP, plus MP2's change on going to def2-QZVPP. It isn't extrapolated to a complete basis. Transition metals' outer s and p shells, and the d shells of Ga to Br and In to I, are correlated in these valence bases with no counterpoise correction, which overbinds their saddles and complexes (by up to 26 kJ/mol, or 39%, in a few tests in MP2).", "thermal_terms": "Ideal gases at 1 bar, of rigid rotors with unscaled harmonic vibrations, each in one conformer. The entropy of modes under about 100 cm⁻¹ is damped by Grimme's formula. All the methods share these terms.", "rates": "Transition-state theory from the free reactants over each saddle, with Eckart's tunnelling. That is in series with their meeting, as hard spheres 5 Å across, and with the products' parting, by detailed balance with such a meeting (or for a single product, with its falling apart at kT/h). They're forward rates, in the limit of high pressure, with any complex in a steady state. An error of 10 kJ/mol changes one eightfold at 300 °C. The shared entropies' error can be tenfold too, and isn't in the spread."}, "known_errors": ["Against measurements on small molecules, ωB97M-V missed three of our five marks. Its reaction enthalpies are off by 7 kJ/mol on average (8%) in 27 cases with no transition metal, which passed, and by 20 (24%) in 14 with one, which missed. Its 16 rates of abstraction are off threefold on average, which passed. Its 12 other rates are off twentyfold, and their changes between like cases by 106%, which missed. The worst are its only two of transition metals: Ti(NMe2)4 with NH3 is ten million times too slow, for no known reason, and Fe(CO)4 with H2, which changes spin, 20,000 times too fast. Its 20 activation energies are off by 7 kJ/mol (42%), which missed. In that order CCSD(T), which lacks that Ti case, is off by 6%, 16%, elevenfold, eightfold and 21%. Four more cases have no calculated rate. Nearly all the rates are of silanes and germanes, and none is of Mo, W, Ru, Rh or Ir, nor of an exchange between centres, a silylation, an addition to an oxo or a transfer of O.", "In 47 random cases with a rate, most of them small, a separate search from other random starts gave one over ten times higher in 1 (2%), by 300,000 times, and over ten times lower in 2.", "DFT refines only the potential's lowest saddle for a stage, unless that fails. "], "molecules": {"Al(CH3)2Cl": {"spin": "singlet", "reacting_bonds": ["C–H 1.10 Å, order 0.93"], "charges_e": ["Al +0.58", "C -0.31"], "dipole_D": 2.18, "symmetry_number": 2}, "Br": {"spin": "doublet", "dipole_D": 0.0, "symmetry_number": 1}, "Al(CH2)(CH3)Cl": {"spin": "doublet", "charges_e": ["Al +0.55"], "dipole_D": 2.24, "symmetry_number": 1}, "HBr": {"spin": "singlet", "reacting_bonds": ["Br–H 1.42 Å, order 0.99"], "charges_e": ["Br -0.10"], "dipole_D": 0.95, "symmetry_number": 1}}, "reaction_enthalpy_at_298_K_kJ_mol": {"ωB97M-V": 55.7, "PW6B95-D3(BJ)": 50.7, "PBE0-D3(BJ)": 44.8, "r²SCAN-D4": 31.9, "CCSD(T)": 45.6, "range": "23.8 kJ/mol, 52% of their mean size", "signs": "agree"}, "of_which_zero_point_kJ_mol": -16.4, "reaction_entropy_at_298_K_J_mol_K": 22.9, "ωB97M-V_reaction_free_energy_at_1_bar_kJ_mol": {"100 °C": 46.7, "200 °C": 43.7, "300 °C": 40.5, "400 °C": 37.2}, "paths": [{"whole_spin": "doublet", "tries": 276, "path": "The lowest found. A lower one may exist.", "stages": [{"saddle_between": "the reactants' complex and the products' complex, by descents in DFT", "imaginary_mode_cm-1": "218i", "enthalpy_over_the_free_reactants_at_298_K_kJ_mol": {"ωB97M-V": 38.6, "PW6B95-D3(BJ)": 29.4, "PBE0-D3(BJ)": 19.1, "r²SCAN-D4": 5.9, "CCSD(T)": 30.1, "range": "32.7 kJ/mol, 133% of their mean size", "signs": "agree"}, "of_which_zero_point_kJ_mol": -14.8, "entropy_at_298_K_J_mol_K": -113.2, "parting": ["C–H 1.97 Å, order 0.12"], "forming": ["Br–H 1.47 Å, order 0.83"], "other_bonds_between_the_two": ["Al–Br 2.81 Å, order 0.30"], "charge_on_the_first_reactants_atoms_e": -0.03, "spin_on_them": 0.89, "structure_Å": "Al 0.00 0.00 0.00; C 1.24 1.19 0.91; H 1.32 1.27 2.01; H 1.86 1.95 0.40; H 2.31 -0.43 0.56; C -0.42 0.14 -1.88; H -0.72 -0.84 -2.30; H 0.44 0.50 -2.47; H -1.26 0.83 -2.05; Cl -1.28 -1.07 1.30; Br 2.20 -1.74 -0.10"}], "lowest_complexes_found": [{"what": "the reactants' complex", "enthalpy_over_the_free_reactants_at_298_K_kJ_mol": {"ωB97M-V": -107.8, "PW6B95-D3(BJ)": -123.1, "PBE0-D3(BJ)": -128.1, "r²SCAN-D4": -145.6, "range": "37.8 kJ/mol, 30% of their mean size", "signs": "agree"}, "entropy_at_298_K_J_mol_K": -103.0, "parting": ["C–H 1.09 Å, order 0.94"], "forming": ["Br–H 3.36 Å, order 0.00"], "other_bonds_between_the_two": ["Al–Br 2.26 Å, order 1.12"], "charge_on_the_first_reactants_atoms_e": 0.21, "spin_on_them": 0.96}]}], "rates": {"°C": [100, 200, 300, 400], "log10_rate_constant_cm3_per_molecule_and_s": {"ωB97M-V": [-17.7, -16.3, -15.4, -14.7], "PW6B95-D3(BJ)": [-16.4, -15.3, -14.6, -14.0], "PBE0-D3(BJ)": [-15.1, -14.2, -13.6, -13.2], "r²SCAN-D4": [-13.3, -12.8, -12.4, -12.2], "CCSD(T)": [-16.5, -15.4, -14.6, -14.0], "range": [4.4, 3.5, 3.0, 2.5]}, "ωB97M-V_log10_chance_per_collision": [-8.2, -6.9, -6.0, -5.4], "ωB97M-V_limited_at_300_°C_by": "a saddle", "ωB97M-V_tunnelling_factor_at_the_highest_saddle": [1.0, 1.0, 1.0, 1.0]}, "doubts": ["Some of these results are doubtful; see the notes after them."], "notes_on_the_results": {"doubts": ["At 100 °C and 1 bar a complex's free energy in ωB97M-V is 69 kJ/mol under both the free reactants' and the products'. So once collisions have cooled it the pair can be held there, and the products may come far more slowly than this rate, which counts only free reactants."]}, "run_times": ["search over shapes, conformers and spins, with the learned potential OrbMol-v2, 3 runs (2 to 10 atoms): 14 to 28 s each on 4 vCPUs (AMD EPYC).", "ωB97X-D3(BJ) relaxations and vibrations, and single points in four functionals, in PySCF, 4 runs (1 to 10 atoms): 7 to 287 s each on 4 vCPUs (AMD EPYC).", "search for a reaction's path, with the learned potential OrbMol-v2, 2 runs (11 atoms): 208 to 417 s each on 16 vCPUs (AMD EPYC).", "ωB97X-D3(BJ) saddle search and vibrations, and single points in four functionals, in PySCF (11 atoms): 2,979 s on 8 vCPUs (AMD EPYC).", "ωB97X-D3(BJ) relaxation of a complex, its vibrations, and single points in four functionals, in PySCF (11 atoms): 578 s on 8 vCPUs (AMD EPYC).", "CCSD(T) in a triple-zeta basis, and MP2 in that and a quadruple-zeta one, in PySCF (11 atoms): 3,775 s on 16 vCPUs (AMD EPYC).", "CCSD(T) in a triple-zeta basis, and MP2 in that and a quadruple-zeta one, in PySCF, 2 runs (9 to 10 atoms): 167 to 431 s each on 8 vCPUs (AMD EPYC).", "CCSD(T) in a triple-zeta basis, and MP2 in that and a quadruple-zeta one, in PySCF, 2 runs (1 to 2 atoms): 5 to 6 s each on 4 vCPUs (AMD EPYC)."]}